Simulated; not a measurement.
{"formula": "Nb3O5", "space_group": "Cc", "property": "surface energy and band edges", "of": {"face": "(0 0 1)", "terminations": ["O, with Nb at 0.55 Å beneath it as cut", "O, with Nb at 0.18 Å and O at 0.60 Å beneath it as cut"]}, "method": {"name": "r²SCAN on a slab, with HSE06 for the band edges that are marked so", "program": "dft", "known_error": "We haven't tested such a face's values against measurement."}, "notes": ["The slab was started in the crystal's magnetic order, and no other was tried at the face.", "The surface stress is rough: in our test on one face of a metal, it went from 0.8 to 1.9 N/m with the mesh and the thickness.", "The cut breaks 18.4 Nb–O (2.05 to 2.24 Å) and 7.4 Nb–Nb (2.75 to 2.79 Å) bonds per nm², for the two new faces together.", "The slab's two sides differ, so its energy and stress are their means, and any pair of numbers is in the order of the terminations.", "The slab's atoms weren't shaken in DFT, so any distortion that orders the orbitals at the face may have been missed. In our tests with a U on six faces whose ions have a choice of orbitals, shaking lowered two surface energies, by 12 and 23%.", "The slab is bare and stoichiometric. A learned potential (PET-OMat) chose its cut and starting positions, from which r²SCAN relaxed it, with its middle held. A reconstruction may have been missed.", "The remaining notes are on the crystal's structure and ground state.", "r²SCAN can choose the wrong magnetic order, or give one to a crystal that really has none."], "caution": "Some of these results are doubtful; see the notes after them.", "values": {"mean_surface_energy_J_per_m2": 1.28, "ionisation_energy_eV": null, "electron_affinity_eV": null, "mean_tensile_surface_stress_averaged_over_directions_N_per_m": -1.6, "outer_atoms_move_out_from_slab_middle_A": [{"O": 0.04}, {"O": 0.21}]}, "structure": {"cell": {"a": 10.638, "b": 5.107, "c": 7.794, "beta": 116.32}, "sites": [["Nb", "4a", 0, 0.0205, 0], ["Nb", "4a", 0.1033, 0.4645, 0.1779], ["Nb", "4a", 0.2176, 0.0091, 0.3718], ["O", "4a", 0.0056, 0.1523, 0.2572], ["O", "4a", 0.1104, 0.3185, 0.9321], ["O", "4a", 0.1991, 0.1718, 0.6224], ["O", "4a", 0.3054, 0.3452, 0.3462], ["O", "4a", 0.4191, 0.1577, 0.0308]], "relaxed_in": "r²SCAN", "starting_structure": "a guess, made by putting other elements into another crystal's structure, and relaxing or resizing it with learned potentials", "slab": {"atoms": 96, "thickness_A": 21.0, "surface_cell": {"a": 5.11, "b": 10.64, "gamma": 90.0}}}, "ground_state": {"method": "r²SCAN", "program": "dft", "energy_above_hull_meV_per_atom": 116, "magnetic_order": "antiferromagnetic"}, "notes_on_the_results": {"notes": ["Once relaxed, the slab seems to have an electric field inside, which tilts its levels from one face to the other. So its levels are unreliable, and aren't given as values.", "Relaxing forms new Nb–O bonds of 2.12 Å in place of severed ones.", "It moves O atoms by up to 1.5 Å, so the values are of a face that has rearranged, and may no longer end as it was cut.", "The slab has next to no gap. That may be because its faces have states of their own or charge passes between them, but also because its d or f electrons have filled other orbitals than in the crystal, so all its values are doubtful.", "The surface stress isn't converged with thickness: a thinner slab gives -2.1 N/m.", "The remaining notes are on the crystal's structure and ground state.", "Another structure of this formula, one built by analogy in space group P2_1/c, lies 30 meV per atom below the crystal.", "In r²SCAN, a gap as narrow as this crystal's is often half the real one, or less."]}, "run_times": {"this_property": ["The learned potential PET-OMat, first guess at the structure, which DFT may not use (32 atoms): 11 s on 4 vCPUs (AMD EPYC).", "The learned potential PET-OMat, screening and relaxations of candidate slabs, 5 runs: from 15 s (at most 96 atoms) to 5.2 min (at most 200 atoms, 9 faces) on 16 vCPUs, summing to 13 min.", "r²SCAN single point, 15 runs (spin-polarised): from 23 s (32 atoms, 90 k-points) to 23 min (128 atoms, 33 k-points, cell with vacuum) on 16 vCPUs, summing to 1.7 h.", "r²SCAN single point, 5 runs (spin-polarised, cell with vacuum): from 13 min (160 atoms, 25 k-points) to 41 min (224 atoms, 25 k-points) on 32 vCPUs, summing to 2.0 h.", "r²SCAN relaxation in a fixed cell, 6 runs (spin-polarised, cell with vacuum): from 6.6 min (96 atoms, 15 k-points, 9 steps) to 12 min (160 atoms, 4 k-points, 13 steps) on 16 vCPUs (AMD EPYC), summing to 54 min.", "r²SCAN relaxation in a fixed cell, 4 runs (spin-polarised, cell with vacuum): from 11 min (128 atoms, 16 k-points, 7 steps) to 73 min (160 atoms, 12 k-points, 16 steps) on 32 vCPUs (AMD EPYC), summing to 3.0 h.", "r²SCAN single point with band energies (224 atoms, 25 k-points, bands at 14 k-points, spin-polarised, cell with vacuum): 47 min on 32 vCPUs (Intel Xeon).", "r²SCAN single point with band energies, 3 runs (spin-polarised): from 11 s (32 atoms, 24 k-points, bands at 1 k-point) to 14 min (96 atoms, 66 k-points, bands at 22 k-points, cell with vacuum) on 16 vCPUs (AMD EPYC), summing to 15 min.", "HSE06 single point with band energies, 2 runs (32 atoms, 24 k-points, bands at 4 k-points, spin-polarised): 1.8 to 1.9 min each on 16 vCPUs (AMD EPYC).", "PBEsol+U single point, 2 runs (32 atoms, 9 k-points, spin-polarised): 13 to 16 s each on 4 vCPUs (AMD EPYC).", "PBEsol+U search for the lowest filling of the orbitals (32 atoms, 9 k-points, spin-polarised, light settings): 2.5 min on 4 vCPUs (AMD EPYC).", "HSE06 single point with band energies, 2 runs (32 atoms, 24 k-points, spin-polarised): 2.8 min (bands at 5 k-points) and 3.2 min (bands at 8 k-points) on 16 vCPUs (AMD EPYC).", "HSE06 single point (128 atoms, 4 k-points, spin-polarised, cell with vacuum): 12 min on 32 vCPUs (AMD EPYC).", "HSE06 single point (64 atoms, 8 k-points, spin-polarised, cell with vacuum): 11 min on 16 vCPUs (Intel Xeon).", "Together these used 247 vCPU-hours.", "These runs were for 3 cuts of its faces together."]}}